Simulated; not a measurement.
{"material": "I-42d AgInSe₂(110) on Cmcm DyCl₃(010)", "family": "junctions of semiconductors and insulators", "design": {"substrate": "DyCl3", "film": "AgInSe2", "fit": 1}, "method": "One abrupt interface between two stoichiometric slabs in vacuum, at 0 K, with the film strained to the substrate. Indices are on the axes of each space group's standard setting. Each crystal was relaxed beforehand in r²SCAN+rVV10 in VASP. The learned potential PET-MAD ranked its faces and endings, and with D3 chose the arrangement, and but for magnetic metals and some other magnets set the film's thinning and inner displacements and each slab's far face, which DFT holds as they are. r²SCAN+rVV10 in our DFT code (PAW, 480 eV, dipole correction) relaxed up to 6 Å on each side of the interface, and the same atoms of each slab alone, for up to three pairs of endings. The values are those of the pair with the highest work of separation less the cost of its two cuts, which is the potential's less what the bare slabs gain in DFT. Band edges are those of the unstrained bulk crystals in HSE06, plus any spin–orbit shift from r²SCAN in VASP, lined up by the atoms' potentials in each slab's middle, and followed to the interface along any field there.", "check_against_measurements": {"summary": "The valence offsets were compared with published measurements on 103 pairs, whatever face was measured, and the conduction offsets on 40, many of them derived from measured gaps. They were 0.91 and 0.93 eV off (root mean square). Half of the valence offsets were within 0.38 eV, but 19 missed by over 1 eV, and the worst by 3.9 eV. Sorted afterwards, those with a face that is said to be made neutral by a partly filled plane, or with a warning of a field, did no better than predicting no change, and those with a gap of over 6 eV were about 1.2 eV off. The work and the dipole are unchecked. About a fifth of the library was added after this comparison: most of its magnets, ordered alloys and semimetals, every crystal of over 24 atoms, and those with Pr, Nd or a noble gas.", "properties": {"valence offset": {"bar": "missed, with a mean error in a change of 0.92 eV, against a bar of 0.35 and 1.76 for predicting no change", "least_change_taken_as_resolved": "0.95 eV"}, "conduction offset": {"bar": "missed, with a mean error in a change of 0.70 eV, against a bar of 0.35 and 1.42 for predicting no change", "least_change_taken_as_resolved": "0.95 eV"}}}, "known_limit": "Where our DFT code holds a lanthanide's 4f shell in the core, it uses pslibrary's PAW files with an added f projector. That projector was set by agreement with VASP, so a repeat in VASP isn't wholly independent. Our DFT code often warns that a k-mesh, which is shifted off Γ, lacks the crystal's symmetry. For 107 bulk crystals with that warning, the HSE06 gaps were within 0.1 eV of VASP's. Its effect on the slabs is untested.", "warnings": ["The 4f electrons of Dy are held in the core, as for a trivalent atom, by pslibrary's PAW files with an added f projector that was set by agreement with VASP.", "Nothing tests how far the two crystals would react in time, or whether this interface could be grown. Other faces, endings or oxygen contents can give very different values."], "substrate": {"formula": "DyCl3", "space_group": "Cmcm", "lattice_lengths_A": [3.777, 11.799, 8.463], "face": "(010)", "cells_in_the_ending": 1, "outer_planes_before_relaxing": "Cl, Cl₂ at 0.7 Å, Dy₂ at 1.9 Å", "on_the_relaxed_bare_face": "each element's outermost atom lies at a depth of 0.0 Å for Cl and 1.8 Å for Dy", "hse06_gap_eV": 4.78, "r2scan_rvv10_gap_without_spin_orbit_coupling_eV": 3.98, "spin_orbit_coupling_included": true, "bare_ionisation_energy_eV": 8.35, "bare_electron_affinity_eV": 3.57}, "film": {"formula": "AgInSe2", "space_group": "I-42d", "lattice_lengths_A": [6.128, 6.128, 11.779], "face": "(110)", "cells_in_the_ending": 1, "outer_planes_before_relaxing": "AgInSe₂, AgInSe₂ at 2.2 Å", "on_the_relaxed_bare_face": "each element's outermost atom lies at a depth of 0.0 Å for Se, 1.1 Å for In and 1.3 Å for Ag", "note": "The lattice lengths are the unstrained crystal's, and the bare levels the strained film's.", "hse06_gap_eV": 0.88, "r2scan_rvv10_gap_without_spin_orbit_coupling_eV": 0.36, "spin_orbit_coupling_included": true, "bare_ionisation_energy_eV": 5.89, "bare_electron_affinity_eV": 5.01}, "fit": "2 cells of AgInSe₂(110) on 3 of DyCl₃(010), with [1-10] along [001], in 95.9 Å² and 184 atoms; the film is strained by −2.4% and −3.8% in the plane and +3.5% along its normal", "values": {"valence_offset_eV": 2.59, "conduction_offset_eV": -1.31, "work_of_separation_J_per_m2": 0.17, "shortest_distance_across_A": 3.46, "interface_dipole_eV": 0.13, "alignment": "straddling (type I), with the lower conduction edge in AgInSe₂ and the higher valence edge in AgInSe₂"}, "standard_errors": {}, "definitions": {"valence_offset_eV": "The film's valence edge less the substrate's.", "conduction_offset_eV": "The film's conduction edge less the substrate's.", "work_of_separation_J_per_m2": "The energy to part the interface into two relaxed slabs, with the film still strained.", "shortest_distance_across_A": "The shortest distance between an atom of the substrate and one of the film.", "interface_dipole_eV": "How far joining raises the film's levels against the substrate's, from where a common vacuum level puts them."}, "search": ["the learned potential PET-MAD, with D3's dispersion, relaxed 32 placings, and has a work of separation of 0.17 J/m² for this one", "DyCl₃ ends, before relaxing and in one cell of its face, in Cl, Cl₂ at 0.7 Å, Dy₂ at 1.9 Å", "AgInSe₂ ends, before relaxing and in one cell of its face, in AgInSe₂, AgInSe₂ at 2.2 Å", "the potential has no spin, and was given Y in place of Dy"], "other_endings": [], "bonding": "shortest distance across 3.46 Å (Se–Cl, the film's atom first); contacts within 1.17 times their covalent radii and 0.7 Å of both atoms' shortest: none", "structure": {"cell_A": [[0.0, 8.463, 0.0], [-11.331, 0.0, 0.0], [0.0, 0.0, 61.44]], "symbols": "Cl Cl Cl Dy Dy Cl Cl Cl Cl Cl Cl Dy Dy Cl Cl Cl Cl Cl Cl Dy Dy Cl Cl Cl Cl Cl Cl Dy Dy Cl Cl Cl Cl Cl Cl Dy Dy Cl Cl Cl Cl Cl Cl Dy Dy Cl Cl Cl Cl Cl Cl Dy Dy Cl Cl Cl Cl Cl Cl Dy Dy Cl Cl Cl Cl Cl Cl Dy Dy Cl Cl Cl Cl Cl Cl Dy Dy Cl Cl Cl Cl Cl Cl Dy Dy Cl Cl Cl Cl Cl Cl Dy Dy Cl Cl Cl Se Ag In Se Se Ag In Se Se Ag In Se Se Ag In Se Se Ag In Se Se Ag In Se Se Ag In Se Se Ag In Se Se Ag In Se Se Ag In Se Se Ag In Se Se Ag In Se Se Ag In Se Se Ag In Se Se Ag In Se Se Ag In Se Se Ag In Se Se Ag In Se Se Ag In Se Se Ag In Se Se Ag In Se Se Ag In Se", "substrate_atoms": 96, "positions_from_the_learned_potential_A": [[-5.67, 2.12, 6.95], [-3.78, 7.88, 7.69], [-3.78, 4.81, 7.69], [-7.55, 2.12, 8.8], [-5.67, 6.35, 9.02], [-5.66, 0.56, 10.11], [-5.66, 3.67, 10.11], [-3.78, 6.35, 10.86], [-7.55, 2.12, 12.87], [-5.67, 7.9, 13.6], [-5.67, 4.8, 13.6], [-5.67, 2.12, 14.73], [-7.55, 6.35, 14.89], [-7.55, 0.56, 16.02], [-7.55, 3.67, 16.02], [-5.67, 6.35, 16.75], [-5.67, 2.12, 18.77], [-3.78, 7.9, 19.5], [-3.78, 4.8, 19.5], [-7.55, 2.12, 20.63], [-5.67, 6.35, 20.79], [-5.67, 0.56, 21.92], [-5.67, 3.67, 21.92], [-3.78, 6.35, 22.64], [-7.56, 2.1, 24.64], [-5.66, 7.88, 25.4], [-5.68, 4.78, 25.39], [-5.67, 2.1, 26.48], [-7.55, 6.33, 26.72], [-7.55, 0.56, 27.8], [-7.55, 3.63, 27.82], [-5.65, 6.31, 28.55], [-1.89, 2.12, 6.95], [-11.33, 7.88, 7.69], [-0.0, 4.81, 7.69], [-3.78, 2.12, 8.8], [-1.89, 6.35, 9.02], [-1.89, 0.56, 10.11], [-1.89, 3.67, 10.11], [-0.0, 6.35, 10.86], [-3.78, 2.12, 12.87], [-1.89, 7.9, 13.6], [-1.89, 4.8, 13.6], [-1.89, 2.12, 14.73], [-3.78, 6.35, 14.89], [-3.78, 0.56, 16.02], [-3.78, 3.67, 16.02], [-1.89, 6.35, 16.75], [-1.89, 2.12, 18.77], [-0.0, 7.9, 19.5], [-0.0, 4.8, 19.5], [-3.78, 2.12, 20.63], [-1.89, 6.35, 20.79], [-1.89, 0.56, 21.92], [-1.89, 3.67, 21.92], [-0.0, 6.35, 22.64], [-3.76, 2.1, 24.66], [-1.89, 7.89, 25.41], [-1.89, 4.77, 25.4], [-1.89, 2.09, 26.53], [-3.78, 6.32, 26.69], [-3.78, 0.56, 27.85], [-3.8, 3.64, 27.81], [-1.89, 6.32, 28.52], [-9.44, 2.12, 6.95], [-7.55, 7.88, 7.69], [-7.55, 4.81, 7.69], [-0.0, 2.12, 8.8], [-9.44, 6.35, 9.02], [-9.44, 0.56, 10.11], [-9.44, 3.67, 10.11], [-7.55, 6.35, 10.86], [-11.33, 2.12, 12.87], [-9.44, 7.9, 13.6], [-9.44, 4.8, 13.6], [-9.44, 2.12, 14.73], [-11.33, 6.35, 14.89], [0.0, 0.56, 16.02], [0.0, 3.67, 16.02], [-9.44, 6.35, 16.75], [-9.44, 2.12, 18.77], [-7.55, 7.9, 19.5], [-7.55, 4.8, 19.5], [-11.33, 2.12, 20.63], [-9.44, 6.35, 20.79], [-9.44, 0.56, 21.92], [-9.44, 3.67, 21.92], [-7.55, 6.35, 22.64], [-0.01, 2.1, 24.66], [-9.44, 7.87, 25.41], [-9.43, 4.78, 25.4], [-9.44, 2.1, 26.48], [-0.0, 6.32, 26.7], [-11.32, 0.56, 27.84], [-11.31, 3.64, 27.82], [-9.45, 6.31, 28.58], [-1.8, 3.88, 54.49], [-2.91, 1.93, 53.26], [-8.44, 1.64, 53.36], [-1.69, 8.12, 53.94], [-10.36, 1.91, 51.69], [-6.56, 8.1, 52.04], [-6.07, 3.97, 51.71], [-4.83, 1.69, 51.58], [-1.82, 8.11, 49.52], [-9.0, 1.72, 49.44], [-3.34, 1.72, 49.47], [-1.82, 3.82, 49.51], [-4.7, 1.73, 47.28], [-6.22, 3.86, 47.24], [-6.18, 8.09, 47.25], [-10.36, 1.75, 47.21], [-1.86, 3.87, 45.03], [-3.39, 1.75, 45.0], [-9.01, 1.74, 45.0], [-1.87, 8.08, 44.97], [-10.36, 1.73, 42.79], [-6.22, 8.09, 42.75], [-6.18, 3.86, 42.76], [-4.7, 1.75, 42.73], [-1.86, 8.1, 40.55], [-9.05, 1.75, 40.52], [-3.34, 1.74, 40.52], [-1.87, 3.85, 40.48], [-4.7, 1.73, 38.31], [-6.22, 3.86, 38.27], [-6.18, 8.09, 38.27], [-10.36, 1.75, 38.24], [-1.74, 3.96, 35.97], [-3.23, 1.83, 36.15], [-9.01, 1.79, 36.04], [-1.8, 8.09, 35.98], [-10.51, 1.83, 33.93], [-6.57, 8.14, 33.62], [-6.08, 3.82, 33.82], [-4.71, 1.64, 33.96], [-1.75, 8.09, 31.57], [-2.95, 5.8, 32.23], [-2.88, 1.82, 32.19], [-1.95, 3.8, 31.01], [-7.46, 8.11, 54.49], [-8.57, 6.17, 53.26], [-2.78, 5.87, 53.36], [-7.36, 3.89, 53.94], [-4.7, 6.15, 51.69], [-0.89, 3.87, 52.04], [-0.4, 8.2, 51.71], [-10.5, 5.92, 51.58], [-7.49, 3.88, 49.52], [-3.34, 5.96, 49.44], [-9.0, 5.95, 49.47], [-7.49, 8.05, 49.51], [-10.36, 5.97, 47.28], [-0.55, 8.09, 47.24], [-0.51, 3.86, 47.25], [-4.7, 5.98, 47.21], [-7.53, 8.1, 45.03], [-9.05, 5.98, 45.0], [-3.34, 5.97, 45.0], [-7.53, 3.85, 44.97], [-4.7, 5.97, 42.79], [-0.55, 3.86, 42.75], [-0.51, 8.09, 42.76], [-10.36, 5.98, 42.73], [-7.53, 3.87, 40.55], [-3.39, 5.98, 40.52], [-9.01, 5.97, 40.52], [-7.53, 8.08, 40.48], [-10.36, 5.97, 38.31], [-0.55, 8.09, 38.27], [-0.51, 3.86, 38.27], [-4.7, 5.98, 38.24], [-7.58, 8.1, 36.07], [-9.12, 5.95, 36.0], [-3.32, 6.02, 36.06], [-7.51, 3.87, 36.0], [-4.83, 6.08, 33.96], [-0.87, 3.86, 33.36], [-0.41, 8.01, 33.77], [-10.36, 5.84, 33.7], [-7.3, 3.91, 31.55], [-8.57, 1.68, 32.28], [-8.39, 6.17, 32.07], [-7.34, 8.22, 31.15]], "relaxed_positions_A": [[-5.67, 2.12, 6.95], [-3.78, 7.88, 7.69], [-3.78, 4.81, 7.69], [-7.55, 2.12, 8.8], [-5.67, 6.35, 9.02], [-5.66, 0.56, 10.11], [-5.66, 3.67, 10.11], [-3.78, 6.35, 10.86], [-7.55, 2.12, 12.87], [-5.67, 7.9, 13.6], [-5.67, 4.8, 13.6], [-5.67, 2.12, 14.73], [-7.55, 6.35, 14.89], [-7.55, 0.56, 16.02], [-7.55, 3.67, 16.02], [-5.67, 6.35, 16.75], [-5.67, 2.12, 18.77], [-3.78, 7.9, 19.5], [-3.78, 4.8, 19.5], [-7.55, 2.12, 20.63], [-5.67, 6.35, 20.79], [-5.67, 0.56, 21.92], [-5.67, 3.67, 21.92], [-3.78, 6.35, 22.64], [-7.56, 2.09, 24.64], [-5.66, 7.88, 25.4], [-5.68, 4.77, 25.39], [-5.67, 2.09, 26.49], [-7.55, 6.32, 26.71], [-7.55, 0.55, 27.79], [-7.56, 3.63, 27.81], [-5.65, 6.31, 28.54], [-1.89, 2.12, 6.95], [-11.33, 7.88, 7.69], [-0.0, 4.81, 7.69], [-3.78, 2.12, 8.8], [-1.89, 6.35, 9.02], [-1.89, 0.56, 10.11], [-1.89, 3.67, 10.11], [-0.0, 6.35, 10.86], [-3.78, 2.12, 12.87], [-1.89, 7.9, 13.6], [-1.89, 4.8, 13.6], [-1.89, 2.12, 14.73], [-3.78, 6.35, 14.89], [-3.78, 0.56, 16.02], [-3.78, 3.67, 16.02], [-1.89, 6.35, 16.75], [-1.89, 2.12, 18.77], [0.0, 7.9, 19.5], [0.0, 4.8, 19.5], [-3.78, 2.12, 20.63], [-1.89, 6.35, 20.79], [-1.89, 0.56, 21.92], [-1.89, 3.67, 21.92], [0.0, 6.35, 22.64], [-3.77, 2.09, 24.65], [-1.89, 7.89, 25.41], [-1.88, 4.77, 25.4], [-1.89, 2.09, 26.52], [-3.78, 6.32, 26.69], [-3.78, 0.56, 27.84], [-3.79, 3.64, 27.8], [-1.89, 6.32, 28.52], [-9.44, 2.12, 6.95], [-7.55, 7.88, 7.69], [-7.55, 4.81, 7.69], [-0.0, 2.12, 8.8], [-9.44, 6.35, 9.02], [-9.44, 0.56, 10.11], [-9.44, 3.67, 10.11], [-7.55, 6.35, 10.86], [-11.33, 2.12, 12.87], [-9.44, 7.9, 13.6], [-9.44, 4.8, 13.6], [-9.44, 2.12, 14.73], [-11.33, 6.35, 14.89], [0.0, 0.56, 16.02], [0.0, 3.67, 16.02], [-9.44, 6.35, 16.75], [-9.44, 2.12, 18.77], [-7.55, 7.9, 19.5], [-7.55, 4.8, 19.5], [-11.33, 2.12, 20.63], [-9.44, 6.35, 20.79], [-9.44, 0.56, 21.92], [-9.44, 3.67, 21.92], [-7.55, 6.35, 22.64], [-0.01, 2.09, 24.65], [-9.44, 7.88, 25.41], [-9.43, 4.77, 25.4], [-9.44, 2.09, 26.49], [-0.0, 6.32, 26.69], [-11.32, 0.55, 27.83], [-11.32, 3.64, 27.81], [-9.45, 6.31, 28.57], [-1.79, 3.89, 54.5], [-2.9, 1.95, 53.27], [-8.44, 1.65, 53.38], [-1.69, 8.13, 53.95], [-10.36, 1.93, 51.7], [-6.56, 8.12, 52.05], [-6.07, 3.98, 51.72], [-4.83, 1.71, 51.59], [-1.82, 8.13, 49.54], [-9.0, 1.74, 49.45], [-3.34, 1.74, 49.48], [-1.82, 3.83, 49.52], [-4.7, 1.75, 47.29], [-6.22, 3.87, 47.25], [-6.18, 8.11, 47.26], [-10.36, 1.77, 47.22], [-1.86, 3.88, 45.05], [-3.39, 1.76, 45.01], [-9.01, 1.76, 45.01], [-1.87, 8.1, 44.98], [-10.36, 1.75, 42.8], [-6.22, 8.1, 42.77], [-6.18, 3.87, 42.77], [-4.7, 1.77, 42.74], [-1.86, 8.12, 40.56], [-9.05, 1.76, 40.53], [-3.34, 1.76, 40.53], [-1.87, 3.87, 40.49], [-4.7, 1.75, 38.32], [-6.22, 3.87, 38.28], [-6.18, 8.11, 38.28], [-10.36, 1.77, 38.25], [-1.75, 3.97, 35.98], [-3.23, 1.84, 36.15], [-9.01, 1.79, 36.05], [-1.81, 8.1, 35.98], [-10.5, 1.83, 33.93], [-6.56, 8.15, 33.59], [-6.08, 3.82, 33.81], [-4.72, 1.63, 33.95], [-1.74, 8.08, 31.57], [-2.93, 5.81, 32.22], [-2.88, 1.82, 32.18], [-1.95, 3.8, 31.01], [-7.46, 8.13, 54.5], [-8.57, 6.18, 53.27], [-2.77, 5.89, 53.38], [-7.36, 3.9, 53.95], [-4.69, 6.16, 51.7], [-0.89, 3.89, 52.05], [-0.4, 8.22, 51.72], [-10.5, 5.94, 51.59], [-7.48, 3.9, 49.54], [-3.33, 5.97, 49.45], [-9.0, 5.97, 49.48], [-7.49, 8.07, 49.52], [-10.36, 5.98, 47.29], [-0.55, 8.1, 47.25], [-0.51, 3.87, 47.26], [-4.7, 6.0, 47.22], [-7.52, 8.12, 45.05], [-9.05, 5.99, 45.01], [-3.34, 5.99, 45.01], [-7.53, 3.87, 44.98], [-4.7, 5.98, 42.8], [-0.55, 3.87, 42.77], [-0.51, 8.11, 42.77], [-10.36, 6.0, 42.74], [-7.52, 3.88, 40.56], [-3.39, 5.99, 40.53], [-9.01, 5.99, 40.53], [-7.53, 8.1, 40.49], [-10.36, 5.98, 38.32], [-0.55, 8.1, 38.28], [-0.51, 3.87, 38.28], [-4.7, 6.0, 38.25], [-7.55, 8.12, 36.06], [-9.09, 5.98, 36.02], [-3.32, 6.02, 36.06], [-7.51, 3.88, 36.0], [-4.81, 6.08, 33.95], [-0.87, 3.87, 33.36], [-0.42, 8.02, 33.78], [-10.37, 5.83, 33.72], [-7.32, 3.9, 31.54], [-8.55, 1.68, 32.29], [-8.41, 6.16, 32.08], [-7.37, 8.21, 31.14]], "largest_force_eV_per_A": 0.015}, "run_times": ["structure search with the learned potential PET-MAD and D3 (184 atoms): 246 s on 16 vCPUs (Intel Xeon).", "r²SCAN+rVV10 potentials and edges of a bulk crystal in our DFT code, 2 runs (8 atoms): 7 s each on 16 vCPUs (AMD EPYC).", "HSE06 band edges of a bulk crystal in our DFT code (8 atoms): 21 s on 16 vCPUs (AMD EPYC).", "HSE06 band edges of a bulk crystal in our DFT code (8 atoms): 14 s on 16 vCPUs (AMD EPYC).", "r²SCAN+rVV10 relaxation of a slab in our DFT code, 3 runs (88 to 184 atoms): 24 to 322 s each on 16 vCPUs (AMD EPYC).", "r²SCAN+rVV10 single point of a slab in our DFT code, 3 runs (88 to 184 atoms): 34 to 444 s each on 16 vCPUs (AMD EPYC)."]}